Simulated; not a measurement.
{"formula": "Ba2Ni5Ga4", "space_group": "Fmmm", "property": "magnetic ground state among collinear orders", "method": {"name": "r²SCAN", "program": "dft", "known_error": "On metals of V to Ni other than oxides and halides in our tests, it told rightly whether a magnet has a net moment or is an antiferromagnet in 82 of 96, made strong magnets' net moments 14% too large on average, and gave moments to 13 of 22 that have no magnetic order. Its competing phases and elements may have used any of our builds. Put on one zero, their energies agreed within 0.13 meV per atom in nine of ten, but about one magnetic run in fifty ended in another state."}, "notes": ["The moments are spins alone, and a site's is that within a sphere whose radius is about 0.4 of its atom's shortest bond.", "A label such as Ni1 counts that element's sites, in the structure's order.", "Moments that are too large can reverse the polarisation's sign, as they do in iron.", "In our tests r²SCAN made most magnetic metals' net moments too large, a few by over half. A weak moment can be several times too large, and even a large one may not be real."], "caution": "Some of these results are doubtful; see the notes after them.", "structure": {"cell": {"a": 5.558, "b": 10.243, "c": 14.145}, "sites": [["Ba", "8i", 0, 0, 0.3623], ["Ni", "4a", 0, 0, 0], ["Ni", "8e", 0.25, 0.25, 0], ["Ni", "8f", 0.25, 0.25, 0.25], ["Ga", "16m", 0, 0.1681, 0.1249]], "relaxed_in": "r²SCAN", "starting_structure": "a guess, made by putting other elements into a known structure and scaling its cell"}, "values": {"magnetic_order": "ferromagnetic", "kind_of_order_is_decided_in_this_method": false, "net_moment_μB_per_formula_unit": 0.58, "magnetisation_T": 0.033, "site_moments_μB": {"Ni1": 0.33, "Ni2": 0.16}, "spin_polarisation_at_fermi_level_percent": -10, "list_of_orders": [{"order": "parallel spins", "energy_meV_per_magnetic_atom": 0}, {"order": "another order (0.3 μB on only 1/3 of the Ni)", "energy_meV_per_magnetic_atom": 0.5}, {"order": "no moments", "energy_meV_per_magnetic_atom": 9.5}]}, "ground_state": {"method": "r²SCAN", "program": "dft", "energy_above_hull_meV_per_atom": 75}, "notes_on_the_results": {"notes": ["By their coarse meshes of k-points, the list's energies can be several meV off.", "The polarisation is averaged over about 0.1 eV, and is negative since it favours the minority spin.", "The magnetic order is undecided, since the lowest states are too close to rank with confidence. One of them has opposed spins and no net moment, and the values are for another. DFT often gives a metal weak moments that the real one lacks, so this one's may not be real.", "This is the lowest state found from ten collinear starts. The list's distances and energies, per magnetic atom, are from rougher runs with fewer k-points, on the structure relaxed from parallel spins. With the full k-points, and relaxed only where that promised a gain, the best other state lies 1.1 meV per magnetic atom higher. The atoms that count as magnetic here are 1/5 of the Ni."]}}